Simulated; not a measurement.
{"property": "ideal biaxial strength", "host": "ZnO", "host_structure": "wurtzite", "load": "biaxial tension in (1 1 -2 0)", "series": ["Ideal strengths of wurtzite ZnO", "The ideal strength of wurtzite crystals in biaxial tension in (1 1 -2 0)"], "definition": "The crystal is stretched equally along x and y, in (1 1 -2 0), as in a strained film. It is free along the normal, and its atoms relax. The stress is the mean of xx and yy. The x axis is along [0 0 0 1]. The ideal strength is the first peak of the true stress against the engineering strain, along a path that keeps the cell's periodicity and the symmetry that the load leaves. It is an upper bound for a crystal with no defects, and real ones usually fail far below it.", "method": "r²SCAN, PBEsol and RPBE each relaxed the crystal and followed its own path, in VASP 6.6.1 (a patched build), in a cell of 4 atoms with 3,000 k-points and Gaussian smearing of 0.1 eV. All values are from plane waves to 600 eV and the PAW datasets Zn_GW and O_GW_new. Stresses were corrected for the basis's Pulay stress. An optimiser of ours relaxed whatever the load's symmetry leaves free, until what was left should change the stress by about 1% or 0.02 GPa, though a point, even the peak, can be some 6% high where the crystal is about to give way. The highest point was then nudged, within that symmetry, and relaxed again more tightly. A fall of under 2% or 0.03 GPa isn't counted as a peak. The peak is the highest calculated point, so its strain can be off by half a step, and its stress can be about 2% low. HSE06 is a single point at r²SCAN's peak, on 144 k-points. Its stress is the slope of its energy along that path, with r²SCAN's change to the finer mesh added, so it only estimates its own peak. The runs had no spin, and at the highest stress a start from parallel moments found no lower state. r²SCAN's path was tested near its highest stress, and further back if it was unstable there. The test took the phonons by finite displacements (Phonopy), at the 8 wavevectors of a supercell of 32 atoms with 64 k-points, and long waves in every direction from the elastic constants under that stress. It misses instabilities at other wavevectors, and any that has healed by that strain. Wavevectors are in the conventional cell's reciprocal vectors. Gaps are those on the k-mesh. There is no spin–orbit coupling, zero-point motion or temperature.", "known_errors": "Values of this sort haven't been checked against measurements. In a sample of cases, a finer k-mesh with less smearing moved most peaks by under 1%, but several metals' by up to 7%. Where a curve pauses, the mesh can also decide whether that pause counts as the first peak, and so change the value severalfold. Single points in a second code, our DFT code, on the same structures gave most peak stresses within 2%, and all over 1 GPa within 6%. Where PBEsol's peak was estimated in the same way as HSE06's, as a test, it missed that functional's own by 1% at the median, but by over 10% in a few cases.", "peak_stress_GPa": {"r2SCAN": 25.0, "PBEsol": 23.7, "RPBE": 17.3, "HSE06": 23.8}, "agreement": "The methods span 7.7 GPa, or 34% of their mean size.", "strain_at_the_peak_percent": {"r2SCAN": 13.5, "PBEsol": 13.3, "RPBE": 11.4}, "how_the_path_ends": {"r2SCAN, PBEsol and RPBE": "The stress passes through a smooth peak."}, "earlier_instability": "In r²SCAN no tested phonon or long wave is clearly unstable at a strain of 13.0%, where the stress is 99% of its highest.", "peak_stress_over_modulus_under_this_load_r2SCAN": 0.132, "unstrained_crystal": {"space_group": "P6_3mc (186)", "conventional_cell_to_which_the_indices_refer": {"r2SCAN": {"a_ang": 3.24, "c_ang": 5.217, "gamma": 120.0}, "PBEsol": {"a_ang": 3.231, "c_ang": 5.217, "gamma": 120.0}, "RPBE": {"a_ang": 3.32, "c_ang": 5.356, "gamma": 120.0}}, "modulus_under_this_load_from_the_elastic_constants_r2SCAN_GPa": 190, "the_same_from_a_parabola_through_the_path's_first_three_points_r2SCAN_GPa": 192, "structure_r2SCAN": {"cell_ang": [[0.0, 2.806, 1.62], [0.0, -2.806, 1.62], [5.217, 0.0, 0.0]], "atoms_ang": ["Zn -0.008 -0.935 1.620", "Zn 2.601 0.935 1.620", "O 1.974 -0.935 1.620", "O 4.583 0.935 1.620"]}}, "path_r2SCAN": {"columns": ["strain_percent", "stress_GPa", "energy_meV_per_atom", "volume_change_percent", "strain_along_z_percent", "the_Zn–O_bond_that_stretches_most_ang", "gap_eV"], "rows": ["0.0 | -0.01 | 0.0 | 0.0 | 0.0 | 1.982 | 1.23", "0.8 | 1.55 | 1.0 | 0.7 | -0.9 | 1.986 | 1.19", "2.0 | 3.97 | 6.0 | 1.8 | -2.2 | 1.994 | 1.12", "4.0 | 8.4 | 24.5 | 3.8 | -4.0 | 2.015 | 1.0", "6.0 | 12.9 | 56.2 | 6.1 | -5.6 | 2.041 | 0.85", "8.0 | 17.1 | 101.2 | 8.7 | -6.8 | 2.072 | 0.68", "10.0 | 20.8 | 158.3 | 11.7 | -7.7 | 2.111 | 0.5", "12.0 | 23.7 | 226.0 | 15.0 | -8.3 | 2.167 | 0.33", "13.0 | 24.7 | 263.0 | 16.8 | -8.6 | 2.212 | 0.25", "13.5 | 25.0 | 280.6 | 17.6 | -8.6 | 2.243 | 0.23", "14.0 | 24.7 | 301.2 | 18.8 | -8.6 | 2.313 | 0.24", "14.2 | 23.6 | 310.7 | 19.5 | -8.4 | 2.399 | 0.3", "14.5 | 23.4 | 319.6 | 20.1 | -8.4 | 2.426 | 0.3", "15.0 | 18.0 | 333.8 | 22.7 | -7.2 | 2.87 | 0.44", "16.0 | 18.7 | 362.7 | 24.3 | -7.7 | 2.968 | 0.37"]}, "tests_of_stability_r2SCAN": {"columns": ["strain_percent", "lowest_phonon", "stiffness_of_the_softest_long_wave_GPa"], "rows": ["13.0 | 1.76 THz at q = (0, 0.5, 0) | 0.5"]}, "path_PBEsol_strain_percent_and_stress_GPa": "0.0 0.0; 0.8 1.49; 2.0 3.92; 4.0 8.15; 6.0 12.4; 8.0 16.4; 10.0 20.0; 12.0 22.8; 13.3 23.7; 14.0 23.7; 14.2 23.4; 14.5 21.8; 15.0 18.5; 16.0 17.9", "path_RPBE_strain_percent_and_stress_GPa": "0.0 -0.01; 0.8 1.41; 2.0 3.58; 4.0 7.2; 6.0 10.7; 8.0 13.8; 10.0 16.2; 11.0 17.1; 11.4 17.3; 12.0 17.0; 14.0 13.1", "at_the_highest_stress_r2SCAN": {"space_group": "Cmc2_1 (36)", "stresses_xx_yy_zz_yz_xz_xy_GPa_tension_positive": [24.6, 25.4, -0.02, 0.0, 0.0, 0.0], "bonds_in_the_cell_with_their_lengths_unstrained_and_here_ang": ["2 Zn–O: 1.98 to 2.24", "2 Zn–O: 1.97 to 2.11", "4 Zn–O: 1.97 to 2.03"], "structure": {"cell_ang": [[0.0, 3.184, 1.48], [0.0, -3.184, 1.48], [5.919, 0.0, 0.0]], "atoms_ang": ["Zn -0.005 -1.015 1.480", "Zn 2.954 1.015 1.480", "O 2.237 -0.973 1.480", "O 5.196 0.973 1.480"]}}, "gaps_there_on_HSE06's_mesh_eV": {"HSE06": 1.3, "r2SCAN": 0.23}, "run_times": ["r²SCAN relaxation of the crystal, in VASP (4 atoms): 609 s on 16 vCPUs (AMD EPYC).", "r²SCAN relaxations along the path, in VASP, 5 runs (4 atoms): 649 to 1,636 s each on 16 vCPUs (AMD EPYC, Intel Xeon).", "r²SCAN single point at the peak, and a trial of moments, in VASP (4 atoms): 401 s on 16 vCPUs (Intel Xeon).", "HSE06 single point at the peak, in VASP (4 atoms): 669 s on 32 vCPUs (Intel Xeon).", "r²SCAN single point at the peak, in VASP (4 atoms): 40 s on 16 vCPUs (AMD EPYC).", "r²SCAN phonons and stiffness of the unstrained crystal, in VASP (32 atoms): 4,024 s on 32 vCPUs (AMD EPYC).", "r²SCAN phonons and stiffness of the strained crystal, in VASP (32 atoms): 5,030 s on 32 vCPUs (AMD EPYC).", "PBEsol relaxation of the crystal, in VASP (4 atoms): 155 s on 16 vCPUs (AMD EPYC).", "PBEsol relaxations along the path, in VASP, 2 runs (4 atoms): 1,160 to 1,309 s each on 16 vCPUs (AMD EPYC).", "RPBE relaxation of the crystal, in VASP (4 atoms): 67 s on 16 vCPUs (Intel Xeon).", "RPBE relaxations along the path, in VASP (4 atoms): 1,251 s on 16 vCPUs (Intel Xeon)."]}